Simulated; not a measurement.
{"formula": "SrSb2S4", "space_group": "P2_1/c", "property": "orbital make-up of the electronic states", "method": {"name": "r²SCAN+rVV10, with Löwdin's projections of the states", "program": "our DFT code", "known_error": "In our tests on 61 crystals, our DFT code and VASP agreed within 0.05 eV on a centre and 1 point on a share nine times in ten, but another choice of orbitals often changes a share by 10 to 60% of itself, and typically moves a centre by 0.1 eV, or by 0.3 for an early metal's d and 0.7 for a metal's p."}, "notes": ["Our DFT code projects the states on free atoms' orbitals, made orthogonal by Löwdin's method, and our own script averages over energy, so counts and shares are approximate.", "A shell's centre is the mean energy of the middle 80% of its filled states, over all its element's atoms, and its marks are the means around their 10% and 90% points. Its count includes its share of the bonds, so a formally empty shell has one too.", "Energies are from the valence-band top, and states are counted down to −17 eV. A shell may have gaps between its marks, so its centre is a mean and needn't be a level. Weight in a distant band can pull a mark far out, and the centre too.", "The shares of the highest filled and the lowest empty state are means over any states that are degenerate with them. Those within 0.3 eV can differ, since a flatter band nearby can outweigh that state.", "The rest of the states lies in shells that aren't named, such as most elements' outer s, or in no orbital, as between the atoms. Most metals' empty p shells aren't projected on, so their neighbours' counts and shares take in part of that weight.", "The empty d shell of Sr is projected on for the shares, and not for the counts.", "The d shell of Sr is wide enough to take in part of the neighbours' states, so its weight in the filled states can be too high.", "These states are calculated without spin–orbit coupling, which would split Sb 5p.", "The remaining notes are on the crystal's structure and ground state.", "The gap in r²SCAN+rVV10 is typically 20 to 30% too narrow, by our tests."], "structure": {"cell": {"a": 8.779, "b": 8.041, "c": 20.27, "beta": 100.05}, "sites": [["Sr", "4e", 0.0096, 0.0387, 0.2944], ["Sr", "4e", 0.4872, 0.5456, 0.1964], ["Sb", "4e", 0.0743, 0.7054, 0.967], ["Sb", "4e", 0.1988, 0.5294, 0.6245], ["Sb", "4e", 0.3559, 0.1496, 0.5023], ["Sb", "4e", 0.349, -0.0019, 0.8843], ["S", "4e", 0.0022, 0.1617, 0.1556], ["S", "4e", 0.1298, 0.5019, 0.0762], ["S", "4e", 0.1581, 0.1438, 0.9719], ["S", "4e", 0.2434, 0.6842, 0.7309], ["S", "4e", 0.2715, 0.5438, 0.9069], ["S", "4e", 0.2675, 0.157, 0.7823], ["S", "4e", 0.4226, 0.16, 0.1567], ["S", "4e", 0.4585, 0.713, 0.5661]], "relaxed_in": "r²SCAN+rVV10", "starting_structure": "a guess, made by putting other elements into another crystal's structure, and relaxing or resizing it with learned potentials"}, "values": {"filled_shells": {"Sb 5s": {"electrons_per_atom": 1.8, "centre_eV": -8.25, "lower_mark_eV": -13.7, "upper_mark_eV": -1.2}, "Sb 5p": {"electrons_per_atom": 2.4, "centre_eV": null, "lower_mark_eV": null, "upper_mark_eV": -1.5}, "S 3p": {"electrons_per_atom": 4.8, "centre_eV": -2.52, "lower_mark_eV": -5.5, "upper_mark_eV": -0.9}}, "shares_within_0.3_eV_of_the_valence_band_top_percent": {"S 3p": 71, "Sb 5s": 15, "Sb 5p": 9, "Sr 4d": 2, "the rest": 3}, "shares_within_0.3_eV_of_the_conduction_band_bottom_percent": {"Sb 5p": 54, "S 3p": 23, "Sb 5s": 5, "Sr 4d": 5, "the rest": 13}, "shares_of_the_highest_filled_state_percent": {"S 3p": 74, "Sb 5s": 13, "Sb 5p": 9, "Sr 4d": 2, "the rest": 3}, "shares_of_the_lowest_empty_state_percent": {"Sb 5p": 48, "S 3p": 21, "Sb 5s": 8, "Sr 4d": 6, "the rest": 16}}, "ground_state": {"method": "r²SCAN+rVV10", "program": "our DFT code", "energy_above_hull_meV_per_atom": 0, "magnetic_order": "none"}, "notes_on_the_results": {"notes": ["Part of Sb 5p lies far down, among the s bands, which pull its lower mark down to −12.5 eV, and can pull its centre too, which comes out at −4.57 eV, so neither is given as a value."]}, "run_times": {"this_property": ["Our DFT code, r²SCAN+rVV10 single point with density of states, 2 runs (56 atoms, 3×3×3 k-mesh, 147-point k-mesh for the density of states): 7.5 to 8.0 min each on 16 vCPUs (Intel Xeon).", "Of these, the runs added for the analysis of the shells (methods run: r²SCAN+rVV10) used 2.1 vCPU-hours.", "Of these, the runs added for the analysis of the band edges (methods run: r²SCAN+rVV10) used 2.0 vCPU-hours.", "A calculation may also rest on runs that weren't added for it."]}}